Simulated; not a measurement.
{"formula": "KBa3RuO6", "space_group": "R-3c", "property": "a calculation that gave no result", "of": {"calculation": "magnetocrystalline anisotropy", "settings": {"functional": "r2SCAN", "self-consistent": false}}, "method": {"name": "magnetocrystalline anisotropy, for the crystal as relaxed in r²SCAN", "program": "dft"}, "notes": ["The remaining notes are on the crystal's structure and ground state.", "r²SCAN can choose the wrong magnetic order, or give one to a crystal that really has none."], "caution": "The crystal's structure or ground state is in some doubt; see the notes after the results.", "structure": {"cell": {"a": 10.072, "c": 12.684}, "sites": [["K", "6a", 0, 0, 0.25], ["Ba", "18e", 0.3596, 0, 0.25], ["Ru", "6b", 0, 0, 0], ["O", "36f", 0.0186, 0.171, 0.4101]], "relaxed_in": "r²SCAN", "starting_structure": "a guess, made by putting other elements into another crystal's structure, and relaxing or resizing it with learned potentials"}, "ground_state": {"method": "r²SCAN", "program": "dft", "energy_above_hull_meV_per_atom": 0, "magnetic_order": "antiferromagnetic"}, "notes_on_the_results": {"notes": ["The anisotropy is not settled, since spin–orbit coupling cants the spins or mixes the levels too strongly for second variation to hold. Second variation gives K = 0.054 MJ/m³, which isn't given as a value. Spin–orbit coupling is added to the collinear state by second variation. In r²SCAN the spin moments within atomic spheres are Ru ±1.58, O ±0.12 μB. Without spin–orbit coupling, and on a rough k-mesh, the gap is about 1.6 eV. The finest k-mesh has 256 points, with 202 empty bands and a smearing of 0.05 eV.", "The remaining notes are on the crystal's structure and ground state.", "Without a U, the gap in r²SCAN of a compound with moments on an open d shell can be several times too narrow.", "The ground state leaves out spin–orbit coupling, which is strong on Ru, and can change or remove the moments, and with them the order and any gap."]}, "run_times": {"this_calculation": ["r²SCAN single point with force-theorem magnetic anisotropy, 2 runs (22 atoms, 32 k-points, spin-polarised): 28 s and 58 s (256-point k-mesh for the non-self-consistent bands) on 16 vCPUs.", "pymatgen, Ewald sums of magnetic dipoles: 1 s on 4 vCPUs (AMD EPYC).", "Together these used 23 vCPU-minutes."]}}